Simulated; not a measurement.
{"material": "Im-3m Nb(110) on Pnnm FeSe₂(101)", "family": "metals on semiconductors and insulators", "design": {"substrate": "FeSe2", "film": "Nb", "fit": 1}, "method": "One abrupt interface between two stoichiometric slabs in vacuum, at 0 K, with the film strained to the substrate. Indices are on the axes of each space group's standard setting. Each crystal was relaxed beforehand in r²SCAN+rVV10 in VASP. The learned potential PET-MAD ranked its faces and endings, and with D3 chose the arrangement, and but for magnetic metals and some other magnets set the film's thinning and inner displacements and each slab's far face, which DFT holds as they are. r²SCAN+rVV10 in our DFT code (PAW, 480 eV, dipole correction) relaxed up to 6 Å on each side of the interface, and the same atoms of each slab alone, for up to three pairs of endings. The values are those of the pair with the highest work of separation less the cost of its two cuts, which is the potential's less what the bare slabs gain in DFT. Band edges are those of the unstrained bulk crystals in HSE06, plus any spin–orbit shift, lined up by the atoms' potentials in each slab's middle, and followed to the interface along any field there. The spin–orbit shifts of FeSe₂ are from r²SCAN in VASP.", "check_against_measurements": {"summary": "The barriers were compared with published measurements on 249 pairs, whatever face was measured and with a pair's two barriers related by its measured gap, and were 0.45 eV off for electrons and 0.53 for holes (root mean square), with the largest misses on wide gaps. Their differences between two substrates under one metal beat predicting none, though for electrons only narrowly without the gaps of over 5 eV, but those between two metals on one substrate didn't: they were 0.44 eV off against 0.38, though 70% of those measured at 0.2 eV or more had the right sign. The works were compared with those of 62 pairs, mostly from liquid drops on ceramics or glass and then raised by 28% (the median by which the solid metals' calculated surface energies exceed their liquids' measured surface tensions), and were 0.76 J/m² too high on average, most of all on nitrides, SiC and diamond, and their differences were worse than predicting none (1.04 against 0.54 J/m²). The dipole is unchecked. Where two metals' barriers were calculated to differ by 0.65 eV or more, the measured difference was typically a third of that, so a ranking of metals is the calculation's, and may not hold in real contacts. The 25 electron barriers that were calculated at 0.6 eV or less, with 1.5 eV or more for holes, were 0.5 eV too low on average. About a fifth of the library was added after this comparison: most of its magnets, ordered alloys and semimetals, every crystal of over 24 atoms, and those with Pr, Nd or a noble gas. Eleven electron barriers with those metals, seven of them Cr's, were then 0.77 eV off, or 0.43 without Cr on BN, which was 2.2 eV too low. Three more were stopped unfinished.", "properties": {"electron barrier": {"bar": "missed, with an error in a change of substrate of 0.63 eV, against a bar of 0.40 and 1.31 for predicting no change", "least_change_taken_as_resolved": "0.65 eV"}, "hole barrier": {"bar": "missed, with an error in a change of substrate of 0.80 eV, against a bar of 0.40 and 1.71 for predicting no change", "least_change_taken_as_resolved": "0.8 eV"}}, "failed": {"a barrier's change between two metals on one substrate": "an error of 0.44 eV, against a bar of 0.40 and 0.38 for predicting no change", "work of separation": "an error in a change of 1.04 J/m², against a bar of 0.45 and 0.54 for predicting no change"}}, "known_limit": "Against measurements of liquid metals on crystals with a gap, this method's works of separation did worse than predicting no change. They are those of ideal, clean faces, and can be many times the measured ones, above all on diamond, SiC and nitrides.", "warnings": ["Nothing tests how far the two crystals would react in time, or whether this interface could be grown. Other faces, endings or oxygen contents can give very different values."], "caution": "Some of these results are doubtful; see the notes after them.", "substrate": {"formula": "FeSe2", "space_group": "Pnnm", "lattice_lengths_A": [4.77, 5.745, 3.572], "face": "(101)", "cells_in_the_ending": 1, "outer_planes_before_relaxing": "Se₂, Fe₂ at 0.6 Å, Se₂ at 1.2 Å, Se₂ at 2.9 Å", "on_the_relaxed_bare_face": "each element's outermost atom lies at a depth of 0.0 Å for Se and 0.7 Å for Fe", "hse06_gap_eV": 1.55, "r2scan_rvv10_gap_without_spin_orbit_coupling_eV": 0.79, "spin_orbit_coupling_included": true, "bare_ionisation_energy_eV": 5.47, "bare_electron_affinity_eV": 3.92}, "film": {"formula": "Nb", "space_group": "Im-3m", "lattice_lengths_A": [3.294, 3.294, 3.294], "face": "(110)", "cells_in_the_ending": 1, "outer_planes_before_relaxing": "Nb, Nb at 2.3 Å", "note": "The lattice lengths are the unstrained crystal's, and the bare levels the strained film's.", "bare_work_function_eV": 4.68}, "fit": "9 cells of Nb(110) on 2 of FeSe₂(101), with [1-1-1] along [1-1-1], in 68.5 Å² and 141 atoms; the film is strained by +3.1% and −3.8% in the plane and +1.1% along its normal", "values": {"electron_barrier_eV": 0.72, "hole_barrier_eV": 0.83, "work_of_separation_J_per_m2": 2.8, "shortest_distance_across_A": 2.48, "interface_dipole_eV": 0.04}, "standard_errors": {}, "definitions": {"electron_barrier_eV": "The substrate's conduction edge less the Fermi level.", "hole_barrier_eV": "The Fermi level less the substrate's valence edge.", "work_of_separation_J_per_m2": "The energy to part the interface into two relaxed slabs, with the film still strained.", "shortest_distance_across_A": "The shortest distance between an atom of the substrate and one of the film.", "interface_dipole_eV": "How far joining raises the film's levels against the substrate's, from where a common vacuum level puts them."}, "search": ["the learned potential PET-MAD, with D3's dispersion, relaxed 32 placings, and has a work of separation of 2.96 J/m² for this one", "FeSe₂ ends, before relaxing and in one cell of its face, in Se₂, Fe₂ at 0.6 Å, Se₂ at 1.2 Å, Se₂ at 2.9 Å"], "other_endings": [], "bonding": "shortest distance across 2.48 Å (Nb–Se, the film's atom first); contacts within 1.17 times their covalent radii and 0.7 Å of both atoms' shortest: Nb–Se 21.9 per nm² at 2.48–3.27 Å, Nb–Fe 13.1 per nm² at 2.69–3.19 Å", "structure": {"cell_A": [[5.745, 5.959, 0.0], [-5.745, 5.959, 0.0], [0.0, 0.0, 46.08]], "symbols": "Se Se Fe Fe Se Se Se Se Fe Fe Se Se Se Se Fe Fe Se Se Se Se Fe Fe Se Se Se Se Fe Fe Se Se Se Se Fe Fe Se Se Se Se Fe Fe Se Se Se Se Fe Fe Se Se Se Se Fe Fe Se Se Se Se Fe Fe Se Se Se Se Fe Fe Se Se Se Se Fe Fe Se Se Se Se Fe Fe Se Se Se Se Fe Fe Se Se Se Se Fe Fe Se Se Se Se Fe Fe Se Se Nb Nb Nb Nb Nb Nb Nb Nb Nb Nb Nb Nb Nb Nb Nb Nb Nb Nb Nb Nb Nb Nb Nb Nb Nb Nb Nb Nb Nb Nb Nb Nb Nb Nb Nb Nb Nb Nb Nb Nb Nb Nb Nb Nb Nb", "substrate_atoms": 96, "positions_from_the_learned_potential_A": [[-3.64, 8.09, 6.87], [0.75, 5.12, 6.87], [0.08, 2.99, 7.59], [-2.95, 5.97, 7.59], [3.63, 3.77, 7.97], [-0.77, 6.75, 7.97], [-3.63, 6.05, 9.72], [0.76, 3.07, 9.72], [0.0, 0.93, 10.28], [2.87, 3.91, 10.28], [-2.12, 7.7, 10.89], [-0.76, 10.68, 10.89], [2.12, 3.93, 12.53], [0.75, 0.95, 12.53], [-0.0, 4.74, 13.14], [-2.87, 7.72, 13.14], [3.62, 5.56, 13.75], [-0.75, 8.54, 13.75], [-3.62, 7.75, 15.39], [0.75, 4.77, 15.39], [0.0, 2.6, 16.0], [2.87, 5.58, 16.0], [-2.12, 9.38, 16.61], [-0.75, 6.4, 16.61], [2.12, 5.61, 18.24], [0.75, 2.63, 18.24], [-0.0, 0.46, 18.86], [2.87, 3.44, 18.86], [-2.12, 7.24, 19.47], [-0.75, 10.22, 19.47], [2.12, 3.47, 21.1], [-4.99, 6.45, 21.1], [-0.0, 4.28, 21.71], [-2.87, 7.26, 21.71], [3.62, 5.1, 22.32], [-0.75, 8.08, 22.32], [-3.62, 7.27, 23.96], [0.74, 4.3, 23.97], [-0.0, 2.13, 24.56], [2.85, 5.13, 24.57], [-2.15, 8.93, 25.15], [5.0, 5.93, 25.14], [2.03, 5.16, 26.85], [0.78, 2.13, 26.82], [-5.62, 5.94, 27.36], [2.73, 3.1, 27.42], [-2.11, 7.05, 27.97], [-0.84, 9.89, 27.93], [2.11, 8.09, 6.87], [0.75, 11.07, 6.87], [0.08, 8.95, 7.59], [2.79, 5.97, 7.59], [-2.11, 3.77, 7.97], [4.98, 6.75, 7.97], [2.11, 6.05, 9.72], [0.76, 9.03, 9.72], [0.0, 6.89, 10.28], [-2.88, 3.91, 10.28], [3.63, 7.7, 10.89], [-0.76, 4.72, 10.89], [-3.62, 3.93, 12.53], [0.75, 6.91, 12.53], [0.0, 10.7, 13.14], [2.87, 7.72, 13.14], [-2.12, 5.56, 13.75], [-0.75, 2.58, 13.75], [2.12, 7.75, 15.39], [0.75, 10.73, 15.39], [0.0, 8.56, 16.0], [-2.87, 5.58, 16.0], [-2.12, 3.42, 16.61], [4.99, 6.4, 16.61], [-3.62, 5.61, 18.24], [0.75, 8.59, 18.24], [-0.0, 6.42, 18.86], [-2.87, 3.44, 18.86], [3.62, 7.24, 19.47], [-0.75, 4.26, 19.47], [2.12, 9.43, 21.1], [0.75, 6.45, 21.1], [-0.0, 10.24, 21.71], [2.87, 7.26, 21.71], [-2.12, 5.1, 22.32], [-0.75, 2.12, 22.32], [2.12, 7.28, 23.96], [0.75, 10.25, 23.94], [0.0, 8.1, 24.59], [-2.87, 5.1, 24.56], [-2.11, 2.94, 25.19], [-0.76, 5.94, 25.19], [-3.66, 5.05, 26.77], [0.86, 8.04, 26.81], [0.02, 6.07, 27.53], [2.83, 8.88, 27.51], [3.9, 6.89, 28.0], [-0.99, 4.1, 28.08], [0.83, 4.61, 39.21], [1.15, 2.96, 36.96], [0.83, 4.62, 34.59], [1.19, 2.93, 32.2], [0.97, 4.51, 29.8], [-2.36, 9.25, 39.21], [-2.04, 7.6, 36.96], [-2.36, 9.25, 34.59], [-2.02, 7.59, 32.25], [-2.32, 9.2, 29.95], [-1.08, 2.63, 39.21], [-0.76, 0.98, 36.96], [-1.09, 2.63, 34.59], [-0.78, 1.0, 32.3], [-1.16, 2.63, 30.08], [-4.28, 7.26, 39.21], [-3.96, 5.61, 36.96], [-4.28, 7.27, 34.59], [-3.96, 5.64, 32.16], [-4.28, 7.32, 29.66], [-1.72, 5.94, 39.21], [-1.4, 4.29, 36.96], [-1.72, 5.94, 34.59], [-1.39, 4.26, 32.29], [-1.56, 5.89, 30.08], [2.74, 6.6, 39.21], [3.07, 4.95, 36.96], [2.74, 6.61, 34.59], [3.05, 4.95, 32.29], [2.57, 6.65, 30.07], [-0.45, 11.24, 39.21], [-0.13, 9.58, 36.96], [-0.45, 11.24, 34.59], [-0.12, 9.61, 32.19], [5.24, 5.46, 29.96], [-3.64, 3.95, 39.21], [2.43, 8.26, 36.96], [-3.64, 3.96, 34.59], [2.36, 8.33, 32.24], [-3.63, 4.14, 29.75], [0.19, 7.93, 39.21], [0.51, 6.27, 36.96], [0.19, 7.93, 34.59], [0.52, 6.28, 32.23], [0.24, 8.04, 29.66]], "relaxed_positions_A": [[-3.64, 8.09, 6.87], [0.75, 5.12, 6.87], [0.08, 2.99, 7.59], [-2.95, 5.97, 7.59], [3.63, 3.77, 7.97], [-0.77, 6.75, 7.97], [-3.63, 6.05, 9.72], [0.76, 3.07, 9.72], [0.0, 0.93, 10.28], [2.87, 3.91, 10.28], [-2.12, 7.7, 10.89], [-0.76, 10.68, 10.89], [2.12, 3.93, 12.53], [0.75, 0.95, 12.53], [0.0, 4.74, 13.14], [-2.87, 7.72, 13.14], [3.62, 5.56, 13.75], [-0.75, 8.54, 13.75], [-3.62, 7.75, 15.39], [0.75, 4.77, 15.39], [0.0, 2.6, 16.0], [2.87, 5.58, 16.0], [-2.12, 9.38, 16.61], [-0.75, 6.4, 16.61], [2.12, 5.61, 18.24], [0.75, 2.63, 18.24], [0.0, 0.46, 18.86], [2.87, 3.44, 18.86], [-2.12, 7.24, 19.47], [-0.75, 10.22, 19.47], [2.12, 3.47, 21.1], [-4.99, 6.45, 21.1], [0.0, 4.28, 21.71], [-2.87, 7.26, 21.71], [3.62, 5.1, 22.32], [-0.75, 8.08, 22.32], [-3.62, 7.27, 23.95], [0.75, 4.31, 23.97], [0.0, 2.13, 24.54], [2.86, 5.13, 24.56], [-2.14, 8.93, 25.16], [5.01, 5.93, 25.15], [2.04, 5.15, 26.86], [0.76, 2.17, 26.8], [-5.62, 5.94, 27.37], [2.76, 3.07, 27.4], [-2.17, 7.0, 27.99], [-0.82, 9.86, 27.97], [2.11, 8.09, 6.87], [0.75, 11.07, 6.87], [0.08, 8.95, 7.59], [2.79, 5.97, 7.59], [-2.11, 3.77, 7.97], [4.98, 6.75, 7.97], [2.11, 6.05, 9.72], [0.76, 9.03, 9.72], [0.0, 6.89, 10.28], [-2.88, 3.91, 10.28], [3.63, 7.7, 10.89], [-0.76, 4.72, 10.89], [-3.62, 3.93, 12.53], [0.75, 6.91, 12.53], [0.0, 10.7, 13.14], [2.87, 7.72, 13.14], [-2.12, 5.56, 13.75], [-0.75, 2.58, 13.75], [2.12, 7.75, 15.39], [0.75, 10.73, 15.39], [0.0, 8.56, 16.0], [-2.87, 5.58, 16.0], [-2.12, 3.42, 16.61], [4.99, 6.4, 16.61], [-3.62, 5.61, 18.24], [0.75, 8.59, 18.24], [0.0, 6.42, 18.86], [-2.87, 3.44, 18.86], [3.62, 7.24, 19.47], [-0.75, 4.26, 19.47], [2.12, 9.43, 21.1], [0.75, 6.45, 21.1], [0.0, 10.24, 21.71], [2.87, 7.26, 21.71], [-2.12, 5.1, 22.32], [-0.75, 2.12, 22.32], [2.12, 7.28, 23.97], [0.76, 10.25, 23.95], [-0.0, 8.1, 24.59], [-2.87, 5.09, 24.56], [-2.11, 2.95, 25.19], [-0.76, 5.94, 25.2], [-3.64, 5.09, 26.77], [0.85, 8.06, 26.86], [-0.0, 6.06, 27.54], [2.85, 8.91, 27.53], [3.9, 6.89, 28.03], [-0.96, 4.08, 28.14], [0.82, 4.65, 39.32], [1.14, 3.0, 37.07], [0.82, 4.65, 34.7], [1.18, 2.97, 32.31], [0.91, 4.58, 29.96], [-2.37, 9.28, 39.32], [-2.05, 7.63, 37.07], [-2.37, 9.29, 34.7], [-2.05, 7.63, 32.34], [-2.36, 9.26, 30.0], [-1.1, 2.66, 39.32], [-0.78, 1.01, 37.07], [-1.1, 2.67, 34.7], [-0.78, 1.02, 32.37], [-1.18, 2.61, 30.13], [-4.29, 7.3, 39.32], [-3.97, 5.65, 37.07], [-4.29, 7.3, 34.7], [-3.99, 5.65, 32.28], [-4.29, 7.35, 29.78], [-1.74, 5.97, 39.32], [-1.41, 4.32, 37.07], [-1.74, 5.98, 34.7], [-1.41, 4.29, 32.38], [-1.6, 5.92, 30.15], [2.73, 6.64, 39.32], [3.05, 4.98, 37.07], [2.73, 6.64, 34.7], [3.05, 4.97, 32.37], [2.57, 6.65, 30.11], [-0.46, 11.27, 39.32], [-0.14, 9.62, 37.07], [-0.46, 11.27, 34.7], [-0.15, 9.63, 32.29], [5.26, 5.46, 29.99], [-3.65, 3.99, 39.32], [2.42, 8.29, 37.07], [-3.65, 3.99, 34.7], [2.34, 8.33, 32.33], [-3.64, 4.12, 29.89], [0.18, 7.96, 39.32], [0.5, 6.31, 37.07], [0.18, 7.96, 34.7], [0.5, 6.3, 32.34], [0.24, 8.05, 29.79]], "largest_force_eV_per_A": 0.06}, "notes_on_the_results": {"warnings": ["The comparison with measurements had no search of the whole zone, and took every spin–orbit shift from r²SCAN, so it doesn't test how the edges of FeSe₂ are found here."]}, "run_times": ["structure search with the learned potential PET-MAD and D3 (141 atoms): 230 s on 16 vCPUs (AMD EPYC).", "r²SCAN+rVV10 potentials and edges of a bulk crystal in our DFT code (6 atoms): 6 s on 16 vCPUs (AMD EPYC).", "HSE06 band edges of a bulk crystal in our DFT code (6 atoms): 12 s on 16 vCPUs (AMD EPYC).", "r²SCAN+rVV10 relaxation of a slab in our DFT code, 3 runs (45 to 141 atoms): 18 to 407 s each on 16 vCPUs (AMD EPYC).", "r²SCAN+rVV10 single point of a slab in our DFT code, 3 runs (45 to 141 atoms): 29 to 478 s each on 16 vCPUs (AMD EPYC, Intel Xeon).", "HSE06 band edges of FeSe₂, at listed points and over the zone, in our DFT code (6 atoms): 11 s on 16 vCPUs (AMD EPYC)."]}